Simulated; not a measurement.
{"series": "Adsorption of the compounds MEt3 on amorphous InGaZnO₄ with 6.9 OH per nm²", "what_changes": "the central atom M", "about": "These values are gathered from the members' own records, and the series may have further members that aren't given here. A pair of members is compared in the methods that have both. The methods disagree on it if two put it in opposite orders, each by more than any stated margin, and it's otherwise too close to tell if one is within that margin. Signs are counted likewise. A percentage is null where the mean size is within the margin. Agreement between methods doesn't show that they're right.", "quantities": [{"quantity": "adsorption energy, in eV", "methods_and_checks": ["Plane-wave PAW DFT, with one adsorbate in a periodic slab's cell. A learned potential proposed the poses, r²SCAN+rVV10 relaxed the best, and the other functionals took its lowest structure, which they relaxed again on metals and left as it was elsewhere, so another form may be lower in them. Each value is for the lowest structure found in which the adsorbate stays whole, counted from the clean slab and the free adsorbate, and is negative for binding. A member that reacted in every start, or in effect in its lowest structure, is missing. Reactions weren't searched for and no barrier was calculated, so a member with no remark on a lower product may be only metastable too. Members can also differ in their cell, as each one's coverage shows, and unlike surfaces in their slab's thickness and in how fully they're ended."], "members": [{"member": "AlEt3", "note": "0.9 per nm²; Al bonded to the surface's O at 1.90 Å; counted from a metastable form of the clean slab; counted from the monomer, though its vapour can be largely dimers; the search also met a lower product of a reaction, at -2.80 eV in r²SCAN+rVV10; its class is unchecked against measurements", "r²SCAN+rVV10": -2.09, "rev-vdW-DF2": -1.74, "RPBE-D3": -1.7, "HSE06-D3": -2.09, "ωB97M-V": -2.05}, {"member": "GaEt3", "note": "0.9 per nm²; Ga bonded to the surface's O at 2.07 Å; counted from a metastable form of the clean slab; its class is unchecked against measurements", "r²SCAN+rVV10": -1.56, "rev-vdW-DF2": -1.24, "RPBE-D3": -1.21, "HSE06-D3": -1.56, "ωB97M-V": -1.54}, {"member": "InEt3", "note": "0.9 per nm²; In bonded to the surface's O at 2.29 Å; counted from a metastable form of the clean slab; its class is unchecked against measurements", "r²SCAN+rVV10": -1.56, "rev-vdW-DF2": -1.24, "RPBE-D3": -1.23, "HSE06-D3": -1.57, "ωB97M-V": -1.55}], "agreement": {"margin": 0.05, "all methods": {"on_each_member's_sign": {"agree": 3, "disagree": 0}, "on_each_pair's_order": {"agree": 2, "disagree": 0, "too_close_to_tell": 1}}, "rev-vdW-DF2 against r²SCAN+rVV10": {"on_each_member's_sign": {"agree": 3, "disagree": 0}, "on_each_pair's_order": {"agree": 2, "disagree": 0, "too_close_to_tell": 1}, "mean_difference": 0.33, "mean_absolute_difference_as_percent_of_the_mean_size": 19.0, "mean_absolute_difference_in_changes_between_members_as_percent_of_their_mean_size": 5.7}, "RPBE-D3 against r²SCAN+rVV10": {"on_each_member's_sign": {"agree": 3, "disagree": 0}, "on_each_pair's_order": {"agree": 2, "disagree": 0, "too_close_to_tell": 1}, "mean_difference": 0.357, "mean_absolute_difference_as_percent_of_the_mean_size": 20.5, "mean_absolute_difference_in_changes_between_members_as_percent_of_their_mean_size": 11.3}, "HSE06-D3 against r²SCAN+rVV10": {"on_each_member's_sign": {"agree": 3, "disagree": 0}, "on_each_pair's_order": {"agree": 2, "disagree": 0, "too_close_to_tell": 1}, "mean_difference": -0.00333, "mean_absolute_difference_as_percent_of_the_mean_size": 0.2, "mean_absolute_difference_in_changes_between_members_as_percent_of_their_mean_size": 1.9}, "ωB97M-V against r²SCAN+rVV10": {"on_each_member's_sign": {"agree": 3, "disagree": 0}, "on_each_pair's_order": {"agree": 2, "disagree": 0, "too_close_to_tell": 1}, "mean_difference": 0.0233, "mean_absolute_difference_as_percent_of_the_mean_size": 1.3, "mean_absolute_difference_in_changes_between_members_as_percent_of_their_mean_size": 5.7}}}]}